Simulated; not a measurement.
{"title": "P dissolved in TaSi₂, between its sites and at its vacancies", "series": ["Light impurities in TaSi₂, at Si vacancies", "Light impurities in TaSi₂, at Ta vacancies", "Light impurities in TaSi₂, between the sites", "P in silicides, at vacancies", "P in silicides, between the sites"], "method": "Plane-wave PAW DFT in VASP 6.6.1, in a neutral periodic cell of the ideal crystal, of fixed size, with no spin–orbit coupling. The supercells have no spin, though PBEsol tested the guest's main structures for a moment. The learned potentials PET-OMat-S 1.0 and PET-MAD-S 1.6 proposed structures and shaped the optimiser's steps, and give none of the values. r²SCAN relaxed them with quicker settings: a coarse 2×2×2 k-mesh, a smearing of 0.2 eV, a cutoff of 400 eV, and softer PAW datasets, some with fewer semicore shells. Those also gave the guest's force constants, by central differences with the host held still. Its final energies are single points at 500 eV, with the recommended or harder datasets, on a 5×4×4 mesh in the coarse mesh's density (Harris's energy), extrapolated from a smearing of 0.1 eV to none. For those each structure was given any symmetry that it had within 0.1 Å, and stretched to those datasets' lattice, which was relaxed at 800 eV. r²SCAN+rVV10, PBEsol and RPBE gave single points at those structures on the coarse mesh, stretched to each one's own lattice (for r²SCAN+rVV10 only to first order, by the pressure), and take r²SCAN's correction for the mesh and its force constants. Each relaxed its own gases and elements.", "search": "Each potential relaxed the guest from starts all over the crystal and within 2.8 Å of each vacancy, and shook the lowest forms. Forms with a neighbour of another element in the vacancy, and the guest at that neighbour's site, were also sought. r²SCAN screened the unlike low ones by single points, and relaxed the likeliest. A lower form can be missed, and the guest meets no other defect or guest. Twenty random cases were searched again, harder and from another seed but with the same potentials. They gave no lower interstitial, and one trap that was 0.04 eV lower. ", "definitions": "A solution energy is that of putting one guest atom in the crystal, in the lowest form found, and is positive where that costs energy. It's static unless it has the zero-point energies, of the guest and the gas alone. At a vacancy the guest may take the empty site or lie beside it, and the removed atom joins its own pure element (diamond-cubic Si; body-centred cubic Ta), so those energies are lower in a crystal that is poor in that element, and the sites are not for one equilibrium. A binding energy is that gained when an interstitial guest meets a vacancy that is already there. A solubility is the guests per host atom in equilibrium with 1 bar of each named gas, for an ideal gas and guests that don't meet. Above about −2 it only says how far the guest's activity must fall for the solution to be dilute, and any compound that the guest forms with the host would cap it. Values at a temperature count the guest's own harmonic vibrations and its equivalent places, but not the host's vibrations, expansion, melting or changes of phase, which can be worth a decade or two. A relaxation volume is the defect's swelling of the crystal at a fixed shape: the rise in the cell's pressure times its volume, over the bulk modulus for an even scaling of the perfect crystal. A free crystal's can differ much where the crystal is anisotropic or its atoms shift under pressure, and a small one even in sign. The strain energy is roughly what the even swelling would release, and hasn't been taken off.", "known_errors": "We found no sound measurement for this sort of guest and host, so these values are unchecked. In tests, a still finer mesh moved solution and binding energies by up to 0.07 eV (6%) in eight cases, harder datasets at 600 eV by up to 0.04 eV (1%) in six, and a self-consistent density moved five solution energies by up to 0.03 eV (1%). Seventeen metals' vacancies were within 3% of a second program's. The fine mesh's own correction can be 0.6 eV (20 to 60%), so the other methods, which borrow it, aren't wholly independent. The cell's size wasn't tested. Relaxation volumes come from the coarse mesh, and were up to 12% off for five interstitials, and probably about 20% for copper's vacancy, though one doubtful test gave 50%.", "host": {"name": "TaSi₂", "structure": "CrSi₂ type", "space_group": "P6_222 (180)", "r²SCAN lattice constants, Å": [4.782, 4.781, 6.559], "r²SCAN bulk modulus, under a uniform stretch with no relaxation, GPa": 198, "supercell": "162 sites, about 13 Å or more from their images", "formation energy, eV per atom": {"r²SCAN": -0.45, "r²SCAN+rVV10": -0.48, "PBEsol": -0.58, "RPBE": -0.45}, "r²SCAN mean Bader charges, e": {"Ta": 0.93, "Si": -0.47}}, "forms": {"as an interstitial": {"solution energy, eV": {"from P₂ gas": {"static": {"r²SCAN": 3.15, "r²SCAN+rVV10": 2.99, "PBEsol": 2.82, "RPBE": 3.36}, "with zero-point energies": {"r²SCAN": 3.19, "r²SCAN+rVV10": 3.03, "PBEsol": 2.86, "RPBE": 3.41}}, "from PH₃, leaving H₂": {"static": {"r²SCAN": 4.12, "r²SCAN+rVV10": 3.97, "PBEsol": 3.89, "RPBE": 4.17}, "with zero-point energies": {"r²SCAN": 3.95, "r²SCAN+rVV10": 3.8, "PBEsol": 3.72, "RPBE": 4.01}}}, "agreement": "r²SCAN, r²SCAN+rVV10, PBEsol and RPBE put the static solution energy from P₂ gas from 2.82 to 3.36 eV, a spread of 17% of r²SCAN's value.", "log₁₀ of the solubility in this form": {"under P₂": {"100 °C": {"r²SCAN": -48.4, "r²SCAN+rVV10": -46.2, "PBEsol": -43.9, "RPBE": -51.3}, "400 °C": {"r²SCAN": -29.2, "r²SCAN+rVV10": -28.0, "PBEsol": -26.7, "RPBE": -30.8}, "800 °C": {"r²SCAN": -20.2, "r²SCAN+rVV10": -19.5, "PBEsol": -18.7, "RPBE": -21.3}}, "under PH₃ and H₂": {"100 °C": {"r²SCAN": -54.7, "r²SCAN+rVV10": -52.5, "PBEsol": -51.6, "RPBE": -55.5}, "400 °C": {"r²SCAN": -30.2, "r²SCAN+rVV10": -29.1, "PBEsol": -28.5, "RPBE": -30.7}, "800 °C": {"r²SCAN": -18.8, "r²SCAN+rVV10": -18.0, "PBEsol": -17.7, "RPBE": -19.1}}}, "r²SCAN's lowest form": {"form": "The guest lies 1.71 Å from the nearest site, which is one of Si.", "guest's nearest atoms' distances, Å": {"Si": [2.22, 2.22, 2.22, 2.22], "Ta": [2.65, 2.65, 2.65, 2.65]}, "guest's Bader charge, e": -2.09, "guest's Bader volume, Å³": 17.9, "quanta of the guest's vibrations, meV": [42, 47, 49], "relaxation volume, Å³": 15.9, "strain energy of the fixed cell, eV": 0.07, "atoms around the guest (x y z from it, Å)": "Si 1.64 0.57 -1.39; Si -0.33 1.71 1.39; Si 0.33 -1.71 1.39; Si -1.64 -0.57 -1.39; Ta 2.40 -0.03 1.12; Ta -2.40 0.03 1.12; Ta -1.23 2.06 -1.12; Ta 1.23 -2.06 -1.12"}}, "at the Si vacancy": {"lone vacancy's formation energy, eV": {"r²SCAN": 1.94, "r²SCAN+rVV10": 2.07, "PBEsol": 2.31, "RPBE": 1.82}, "solution energy, with the making of the vacancy, eV": {"from P₂ gas": {"static": {"r²SCAN": -0.91, "r²SCAN+rVV10": -1.08, "PBEsol": -1.1, "RPBE": -0.54}, "with zero-point energies": {"r²SCAN": -0.88, "r²SCAN+rVV10": -1.05, "PBEsol": -1.07, "RPBE": -0.51}}, "from PH₃, leaving H₂": {"static": {"r²SCAN": 0.07, "r²SCAN+rVV10": -0.1, "PBEsol": -0.03, "RPBE": 0.27}, "with zero-point energies": {"r²SCAN": -0.12, "r²SCAN+rVV10": -0.29, "PBEsol": -0.21, "RPBE": 0.09}}}, "binding energy, eV": {"static": {"r²SCAN": 6.0, "r²SCAN+rVV10": 6.14, "PBEsol": 6.23, "RPBE": 5.72}, "with zero-point energies": {"r²SCAN": 6.02, "r²SCAN+rVV10": 6.16, "PBEsol": 6.25, "RPBE": 5.74}}, "agreement": "r²SCAN, r²SCAN+rVV10, PBEsol and RPBE put the static binding energy from 5.72 to 6.23 eV, a spread of 9% of r²SCAN's value.", "log₁₀ of the vacancies per host atom that would trap half of the guests": {"100 °C": {"r²SCAN": -81.9, "r²SCAN+rVV10": -83.8, "PBEsol": -85.0, "RPBE": -78.1}, "400 °C": {"r²SCAN": -45.8, "r²SCAN+rVV10": -46.8, "PBEsol": -47.5, "RPBE": -43.7}, "800 °C": {"r²SCAN": -29.0, "r²SCAN+rVV10": -29.7, "PBEsol": -30.1, "RPBE": -27.7}}, "in r²SCAN": {"form": "The guest is on a site of Si, 0.04 Å from its centre.", "guest's nearest atoms' distances, Å": {"Ta": [2.56, 2.56, 2.68, 2.68, 2.84], "Si": [2.58, 2.58, 2.62, 2.9, 2.9, 3.14, 3.14]}, "guest's Bader charge, e": -1.03, "guest's Bader volume, Å³": 16.2, "quanta of the guest's vibrations, meV": [33, 33, 43], "relaxation volume, Å³": -1.0, "strain energy of the fixed cell, eV": 0.0, "atoms around the guest (x y z from it, Å)": "Ta 1.27 -0.62 2.14; Ta 0.09 1.41 -2.14; Si -1.13 0.68 2.22; Si 0.03 -1.32 -2.22; Si -2.27 -1.31 0.00; Ta -2.28 1.42 0.00; Ta 0.09 -2.68 0.00; Ta 2.46 1.42 0.00; Si 0.16 2.89 0.01; Si 2.58 -1.31 -0.01; Si -2.25 0.01 -2.19; Si -1.11 -1.96 2.19; Si 2.56 0.01 -2.19; Si 1.29 2.21 2.19"}}, "at the Ta vacancy": {"lone vacancy's formation energy, eV": {"r²SCAN": 3.37, "r²SCAN+rVV10": 3.46, "PBEsol": 3.29, "RPBE": 3.0}, "solution energy, with the making of the vacancy, eV": {"from P₂ gas": {"static": {"r²SCAN": 3.69, "r²SCAN+rVV10": 3.52, "PBEsol": 2.91, "RPBE": 3.42}, "with zero-point energies": {"r²SCAN": 3.71, "r²SCAN+rVV10": 3.53, "PBEsol": 2.93, "RPBE": 3.44}}, "from PH₃, leaving H₂": {"static": {"r²SCAN": 4.66, "r²SCAN+rVV10": 4.49, "PBEsol": 3.98, "RPBE": 4.23}, "with zero-point energies": {"r²SCAN": 4.46, "r²SCAN+rVV10": 4.29, "PBEsol": 3.79, "RPBE": 4.04}}}, "binding energy, eV": {"static": {"r²SCAN": 2.83, "r²SCAN+rVV10": 2.93, "PBEsol": 3.19, "RPBE": 2.95}, "with zero-point energies": {"r²SCAN": 2.86, "r²SCAN+rVV10": 2.96, "PBEsol": 3.22, "RPBE": 2.97}}, "agreement": "r²SCAN, r²SCAN+rVV10, PBEsol and RPBE put the static binding energy from 2.83 to 3.19 eV, a spread of 13% of r²SCAN's value.", "log₁₀ of the vacancies per host atom that would trap half of the guests": {"100 °C": {"r²SCAN": -39.8, "r²SCAN+rVV10": -41.2, "PBEsol": -44.7, "RPBE": -41.4}, "400 °C": {"r²SCAN": -22.7, "r²SCAN+rVV10": -23.5, "PBEsol": -25.4, "RPBE": -23.6}, "800 °C": {"r²SCAN": -14.8, "r²SCAN+rVV10": -15.3, "PBEsol": -16.5, "RPBE": -15.3}}, "in r²SCAN": {"form": "The guest lies 0.81 Å from the nearest site, which is one of Ta. Site with no atom of its own within 0.7 Å: Ta (0.8 Å from the guest).", "guest's nearest atoms' distances, Å": {"Si": [2.31, 2.5, 2.5, 2.51, 2.51, 2.84, 2.84], "Ta": [2.73, 2.73]}, "guest's Bader charge, e": -1.0, "guest's Bader volume, Å³": 16.5, "quanta of the guest's vibrations, meV": [19, 26, 37], "relaxation volume, Å³": 2.4, "strain energy of the fixed cell, eV": 0.0, "atoms around the guest (x y z from it, Å)": "Si 0.00 2.31 0.00; Si -1.22 -0.22 -2.17; Si 1.22 -0.22 2.17; Si -2.46 0.51 0.00; Si 2.46 0.51 0.00; Ta -1.15 1.25 2.14; Ta 1.15 1.25 -2.14; Si -1.12 -1.50 2.14; Si 1.12 -1.50 -2.14; Si 2.35 -2.11 0.02; Si -2.35 -2.11 -0.02"}}}, "run_times": ["a perfect crystal, relaxed in r²SCAN in VASP, 4 runs (1 to 9 atoms): 60 to 698 s each on 32 vCPUs (AMD EPYC, Intel Xeon).", "a perfect crystal, relaxed in PBEsol in VASP, 3 runs (1 to 9 atoms): 35 to 310 s each on 32 vCPUs (AMD EPYC, Intel Xeon).", "a perfect crystal, relaxed in RPBE in VASP, 3 runs (1 to 9 atoms): 33 to 345 s each on 32 vCPUs (AMD EPYC, Intel Xeon).", "a perfect crystal, relaxed in r²SCAN+rVV10 in VASP, 3 runs (1 to 9 atoms): 73 to 308 s each on 32 vCPUs (AMD EPYC, Intel Xeon).", "a reference gas, relaxed in r²SCAN in VASP, with its vibrations, 3 runs (2 to 4 atoms): 186 to 377 s each on 16 vCPUs (AMD EPYC).", "a reference gas, relaxed in PBEsol in VASP, with its vibrations, 3 runs (2 to 4 atoms): 65 to 195 s each on 16 vCPUs (AMD EPYC, Intel Xeon).", "a reference gas, relaxed in RPBE in VASP, with its vibrations, 3 runs (2 to 4 atoms): 90 to 153 s each on 16 vCPUs (AMD EPYC).", "a reference gas, relaxed in r²SCAN+rVV10 in VASP, with its vibrations, 3 runs (2 to 4 atoms): 446 to 859 s each on 16 vCPUs (AMD EPYC).", "single points in r²SCAN and r²SCAN+rVV10 in VASP, with Bader charges by critic2, and r²SCAN's levels on the fine mesh, 12 runs (161 to 163 atoms): 3,279 to 11,719 s each on 32 vCPUs (AMD EPYC, Intel Xeon).", "a PBEsol single point in VASP, on the coarse mesh, 12 runs (161 to 163 atoms): 751 to 1,541 s each on 16 vCPUs (AMD EPYC, Intel Xeon).", "a RPBE single point in VASP, on the coarse mesh, 12 runs (161 to 163 atoms): 912 to 3,134 s each on 16 vCPUs (AMD EPYC, Intel Xeon).", "a search for forms and paths with the learned potential PET-OMat-S 1.0, which only proposes structures (163 atoms): 1,927 s on 8 vCPUs (AMD EPYC).", "a search for forms and paths with the learned potential PET-MAD-S 1.6, which only proposes structures (163 atoms): 2,677 s on 8 vCPUs (AMD EPYC).", "the choice of the next runs, with any further paths from the learned potential PET-OMat-S 1.0, 6 runs: 2 to 5 s each on 4 vCPUs (AMD EPYC, Intel Xeon).", "a r²SCAN single point in VASP, to screen a proposed structure, 48 runs (161 to 163 atoms): 647 to 2,534 s each on 16 vCPUs (AMD EPYC, Intel Xeon).", "a r²SCAN relaxation in VASP, with the guest's force constants, 6 runs (162 to 163 atoms): 2,591 to 3,758 s each on 32 vCPUs (AMD EPYC, Intel Xeon).", "a r²SCAN search for a saddle in VASP, with the guest's force constants and a descent to its ends, 9 runs (163 atoms): 4,095 to 11,629 s each on 32 vCPUs (AMD EPYC, Intel Xeon).", "PBEsol single points in VASP, with and without spin, 4 runs (162 to 163 atoms): 2,231 to 3,471 s each on 16 vCPUs (AMD EPYC, Intel Xeon).", "a search for single sites' forms with the learned potential PET-MAD-S 1.6, which only proposes structures, 2 runs (161 atoms): 593 to 690 s each on 4 vCPUs (AMD EPYC).", "a search for single sites' forms with the learned potential PET-OMat-S 1.0, which only proposes structures, 2 runs (161 atoms): 375 to 450 s each on 4 vCPUs (AMD EPYC).", "a r²SCAN relaxation in VASP, 2 runs (161 atoms): 1,169 to 3,046 s each on 32 vCPUs (AMD EPYC).", "a search for the guest's forms at a vacancy with the learned potential PET-OMat-S 1.0, which only proposes structures, 4 runs (162 atoms): 177 to 457 s each on 8 vCPUs (AMD EPYC).", "a search for the guest's forms at a vacancy with the learned potential PET-MAD-S 1.6, which only proposes structures, 2 runs (162 atoms): 420 to 681 s each on 8 vCPUs (AMD EPYC)."]}